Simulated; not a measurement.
{"property": "local vibrational modes of a defect", "host": "diamond", "formula": "C", "defect": "S on a site of C paired with S on a site of C", "symbol": "S_C–S_C", "charge": "0", "space_group_of_the_host": "Fd-3m", "series": ["Local modes of S on a site of C paired with another defect, in diamond", "Local modes of S_C–S_C in diamond, by charge", "Local modes of S_C–S_C(0) across hosts"], "method": "Every value is calculated by DFT, and not measured, in the plane-wave PAW program VASP 6.6.1, and is in the meta-GGA r²SCAN unless it's under another method's name. The cell has 96 sites, on the lattice of r²SCAN in our DFT code, with one mean-value k-point, a cutoff of 500 eV and the PAW files C_GW_new and S_GW. Each run began with a rough one in PBEsol. The form and spin that it starts from were the lowest at this charge in HSE06, in a search of many sites, shapes and spins in our DFT code, on an earlier build, in which this charge is stable for some Fermi levels. That leaves out states whose carrier spreads into the host's bands. Such a search misses a lower form in about 4% of cases. r²SCAN relaxed that start, and moved each light atom (S#2 and S#1) by ±0.02 Å along three axes. The other force constants began as the perfect supercell's in r²SCAN, with guessed springs for new bonds. Those that a local mode needs were then calculated, by further moves along it, until at least 95% of it lay along calculated moves. That analysis is by our own code. To compare methods, the screened hybrid HSE06 and the GGAs PBEsol and RPBE were each set to relax the defect in that cell, and to move it there along the highest of those modes, up to three (only the highest of a degenerate set), allowing for a small change in their shape. All keep that one lattice. Each method's own would change its values. There is no dispersion term, spin–orbit coupling, temperature or zero-point expansion of the lattice.", "lab_check": "For modes of heavier atoms, r²SCAN passed a check against 45 measured lines in semiconductors, with none in an oxide. It found no mode for one. Its harmonic values of the rest were 2.0% off on average and 9% at worst, and its changes between defects in one host were 8% off, with the right sign in 269 of the 270 that were over 3%. HSE06 was about 2% off, and PBEsol and RPBE 3 to 4% too low. Over both H and heavier atoms, 45 isotope shifts were 4.6% off. Most of the measured lines were read in abstracts, reviews and tables, and no mode in a gap of the host's bands was among them.", "known_error": "In 95 defects in oxides, nitrides and other crystals with wide gaps, a cell of about twice this size changed local modes by 0.5% on average and 2.6% at most, but for one that relaxed otherwise. A 2×2×2 k-mesh changed those of about 120 defects by 0.2% on average and 3% at most. Harder PAW files at 950 eV changed 115 defects' modes by 0.5% on average and 7% at most. Moving every atom changed three defects' by at most 0.2%. A mode near a band's edge can count as local in one cell and not in another, and one can be missed if it's weakly localised, above all in a gap, or if it lies mostly on a displaced neighbour. Under 1,000 cm⁻¹ HSE06's values, which come from its forces, are now and then rough. ", "definitions": "A local mode here lies outside the perfect crystal's phonon bands (over 1% above their top, or in a gap and 2.5% clear of them), and has at least 30% of its kinetic energy on the light atoms and their neighbours. The defect's other atoms may have modes of their own, which are given apart, and only where they were calculated and lie over 2% above the bands. The point group is that of the atoms within about 3 Å of the defect, to 0.05 Å. Modes that it makes degenerate are given as one, at their mean, since the cell's shape and its k-points can split them, and can lower the point group too. Wavenumbers are harmonic unless they're called anharmonic, and are for each element's commonest isotope. Whether a mode shows in infrared absorption or Raman scattering isn't calculated. A light atom's force constants and own wavenumbers are with every other atom held, along its three principal axes, and aren't lines of a spectrum. Its quartiles are those of the wavenumbers among which its kinetic energy along that axis is shared once all atoms move. Inside the host's bands these are rough, since they rest mostly on the perfect crystal's force constants, and are no sharp lines. A small v is a vacancy.", "notes": ["PBEsol has no value for a mode that may mix strongly with others in that method, or that it found unstable.", "RPBE has no value for a mode that may mix strongly with others in that method, or that it found unstable."], "structure_in_r²SCAN": {"shape": "One S lies on a 4-fold site of C, with 1 S at 1.63 Å and 3 C at 1.71 to 1.72 Å. One S lies on a 4-fold site of C, with 1 S at 1.63 Å and 3 C at 1.71 to 1.72 Å. Those two atoms are 1.63 Å apart.", "point_group": "C2h, but within 0.15 Å of D3d", "atoms_Å": {"S#1": "0.000 0.000 0.000", "S#2": "-0.996 0.919 -0.901", "C#3": "-1.985 1.960 0.033", "C#4": "0.989 -1.041 -0.934", "C#5": "-1.986 -0.021 -1.941", "C#6": "0.990 0.941 1.040", "C#7": "-0.028 1.923 -1.910", "C#8": "-0.968 -1.004 1.009"}, "largest_force_left_eV/Å": 0.007}, "electrons_in_r²SCAN": {"net_spin_μB": 0, "least_gap_within_one_spin_at_the_k_point_eV": 1.47, "energies_of_other_net_spins_above_it_unrelaxed_eV": {"2 μB": 1.26}}, "top_of_the_host's_phonon_bands_in_r²SCAN": "1349 cm⁻¹, from the force constants of a perfect cell of 216 sites.", "local_modes": [{"r²SCAN_wavenumber_cm⁻¹": 1381, "degeneracy": 1, "lies": "2% above the host's phonon bands", "shares_of_its_kinetic_energy": {"S#1": 0.25, "S#2": 0.25}, "moves_for_a_longest_of_1": {"S#1": "0.56 -0.58 0.59", "S#2": "-0.56 0.58 -0.59", "C#3": "0.23 -0.22 0.03", "C#4": "-0.23 0.22 -0.03", "C#5": "0.14 0.11 0.17", "C#6": "-0.14 -0.11 -0.17", "C#7": "-0.39 0.00 0.03", "C#8": "0.39 0.01 -0.04"}, "changes_of_bonds_with_those_moves": {"S#1–S#2": 2.0, "S#2–C#3": -0.61, "S#2–C#5": -0.6, "S#2–C#7": -0.61, "S#1–C#4": -0.61, "S#1–C#6": -0.6, "S#1–C#8": -0.62}, "direction_of_S#2's_move": "1° from a ⟨111⟩ direction", "isotopes_in_r²SCAN": [{"change": "³⁴S in place of ³²S at S#2 and S#1", "wavenumber_cm⁻¹": 1370, "shift_cm⁻¹": -10.4}], "by_method_cm⁻¹": {"r²SCAN": 1381, "HSE06": 1400}, "methods'_range_as_%_of_their_mean": 1.4}], "light_atoms_in_r²SCAN": [{"atom": "S#2", "neighbours_Å": {"S#1": 1.628, "C#3": 1.713, "C#5": 1.717, "C#7": 1.721}, "principal_axes": [{"axis": "-0.56 0.59 -0.59", "force_constant_eV/Å²": 119.9, "own_wavenumber_cm⁻¹": 1010, "quartiles_cm⁻¹": [400, 980, 1360]}, {"axis": "-0.28 0.53 0.80", "force_constant_eV/Å²": 28.7, "own_wavenumber_cm⁻¹": 494, "quartiles_cm⁻¹": [280, 380, 540]}, {"axis": "0.78 0.61 -0.13", "force_constant_eV/Å²": 26.3, "own_wavenumber_cm⁻¹": 473, "quartiles_cm⁻¹": [240, 350, 490]}]}, {"atom": "S#1", "neighbours_Å": {"S#2": 1.628, "C#4": 1.713, "C#6": 1.717, "C#8": 1.721}, "principal_axes": [{"axis": "-0.56 0.59 -0.59", "force_constant_eV/Å²": 119.9, "own_wavenumber_cm⁻¹": 1010, "quartiles_cm⁻¹": [400, 980, 1360]}, {"axis": "-0.28 0.53 0.80", "force_constant_eV/Å²": 28.7, "own_wavenumber_cm⁻¹": 494, "quartiles_cm⁻¹": [280, 380, 540]}, {"axis": "0.78 0.61 -0.13", "force_constant_eV/Å²": 26.3, "own_wavenumber_cm⁻¹": 473, "quartiles_cm⁻¹": [240, 350, 490]}]}], "bonds_by_method_Å": {"S#1–S#2": {"r²SCAN": 1.628, "HSE06": 1.625, "PBEsol": 1.649, "RPBE": 1.645}}, "host_crystal": {"primitive_cell_Å": ["0.0000 1.7799 -1.7799", "-1.7799 -1.7799 0.0000", "0.0000 1.7799 1.7799"], "supercell_matrices": {"96 sites": [[2, 4, 4], [0, 4, 1], [-2, 0, 3]]}}, "run_times": ["r²SCAN relaxation, force constants and local modes, in VASP, in the small cell (96 atoms): 966 s on 16 vCPUs (AMD EPYC).", "HSE06 relaxation and displacements, in VASP, in the small cell (96 atoms): 723 s on 16 vCPUs (Intel Xeon).", "PBEsol relaxation and displacements, in VASP, in the small cell (96 atoms): 250 s on 16 vCPUs (AMD EPYC).", "RPBE relaxation and displacements, in VASP, in the small cell (96 atoms): 238 s on 16 vCPUs (AMD EPYC).", "r²SCAN single point at another spin, in VASP, in the small cell (96 atoms): 111 s on 16 vCPUs (AMD EPYC)."]}